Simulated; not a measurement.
{"property": "nucleation of a metal on a surface: a small cluster, flat against heaped", "metal": "Ta", "atoms": 6, "substrate": "bare ZrN(100)", "series": ["Ta clusters on bare ZrN(100), by the number of atoms", "Clusters of 6 atoms on bare ZrN(100), by the metal", "Clusters of 6 Ta atoms, by the substrate"], "slab": "The slab was cut from the bulk crystal, with 4 atomic layers. The lowest 2 are held at the bulk's places. Its cell has 104 atoms. ", "method": "Plane-wave PAW DFT, with a dipole correction, a 3×3 k-mesh and 0.15 eV of Gaussian smearing, from which the energies are extrapolated to none. r²SCAN+rVV10 (cutoff 510 eV) chose the structures. RPBE (510 eV) and PBEsol (510 eV) relaxed those again wherever they give a value, with no wider search. All are on r²SCAN+rVV10's lattice. In the DFT code each final energy had a search for lower electronic states with collinear spins, which doesn't try every magnetic order. There is no spin–orbit, zero-point or thermal term, and no vibrations were calculated. The free atom is in each method's lowest state, which needn't be the real atom's.", "search": "The learned potentials PET-MAD-S v1.6.0 and PET-OMat-S v1.0.0 (with D3) and a third one relaxed 550 random, grown and altered starts, and any that split or came within 4.3 Å of its periodic image was dropped. r²SCAN+rVV10 at 450 eV on a 2×2 k-mesh shifted off Γ began to relax 20 of their low structures, and went on with 6, of which 2 had the full settings. A potential also chose some of the relaxations' steps, but every structure here ends on DFT's own forces (at most 0.06 eV/Å, or 0.08 in the other relaxed methods).", "definitions": "A cluster is heaped if an atom sits on top of others, or stands over 1.2 Å above one and clearly further from the slab, so an upright one counts. Any other is called flat, and can be tilted, puckered or even three-dimensional. Either may be a saddle. One under which a bond of the slab has parted counts apart, as reacted. Reactions, alloying and defects weren't searched for. But for their difference, the energies are of the lower of flat and heaped, and a positive binding is a gain.", "known_errors": "This method missed our own marks against measurements. In r²SCAN+rVV10, dimers' binding on metals had a median error of 47% (0.09 eV; always guessing the measured median gives 34%), too strong in 6 of 14, with the right sign in 10 of 11 changes over 0.1 eV. Lone atoms' binding, nearly all on metals, had a median error of 26% (0.53 eV; always guessing the measured median gives 15%), too strong in 21 of 26, with the right sign in 48 of 62 changes over 0.1 eV. Whether the flat cluster of six is the lower gave the observed wetting in 50 of 59 pairs, and wrongly said 'wets' in 9 and 'does not wet' in 0, while guessing that metals alone are wetted gets 50. No nitride, silica or passivated face was among these. A search of twice the effort from another seed, on 25 random pairs of this sort, ended over 0.1 eV lower for 8 of 129 structures and as much higher for 1 (by at most 1.2 eV, or 11% of that one's binding against free atoms). It found 6 forms that the first hadn't, and missed 3. With a denser mesh (and a metal one layer thicker) or a wider sheet, the binding per atom of 12 clusters of four against free atoms moved by at most 0.09 eV (2%). Heaped less flat moved by at most 0.11 eV (10% of its mean size), but for one case whose new search missed the lowest heap, by 2.0 eV.", "doubts": ["Some of these results are doubtful; see the notes after them."], "energies_eV": {"heaped less flat, for the whole cluster (positive if flat is lower)": {"r²SCAN+rVV10": 1.04, "RPBE": 0.43, "PBEsol": 0.96}, "binding per atom, against lone adatoms": {"r²SCAN+rVV10": 1.86, "RPBE": 1.86, "PBEsol": 2.03}, "binding of the last atom, against a lone adatom": {"r²SCAN+rVV10": 2.56, "RPBE": 2.19, "PBEsol": 2.73}, "energy per atom over the bulk metal": {"r²SCAN+rVV10": 1.63, "RPBE": 1.64, "PBEsol": 1.62}, "binding per atom, against free atoms": {"r²SCAN+rVV10": 6.68, "RPBE": 5.84, "PBEsol": 7.31}, "binding against two clusters, of 4 and 2 atoms": {"r²SCAN+rVV10": 2.15, "RPBE": 2.01, "PBEsol": 2.11}, "binding against two clusters, of 3 and 3 atoms": {"r²SCAN+rVV10": 3.78, "RPBE": 3.77, "PBEsol": 4.06}}, "agreement_on_the_sign": {"heaped less flat, for the whole cluster (positive if flat is lower)": "all 3 methods agree", "binding per atom, against lone adatoms": "all 3 methods agree"}, "structures_in_r²SCAN+rVV10": {"surface_cell_ang": [[11.67, 0.0], [0.0, 11.67]], "flat": {"shape": "planar", "raised_atoms": 0, "distances_between_neighbours_ang": [2.61, 2.61, 2.65, 2.84, 2.84, 2.88, 2.89, 3.53, 3.54], "each_atom's_nearest_in_the_slab_ang": ["N 2.11", "N 2.09", "N 2.04", "N 2.08", "N 2.04", "N 2.11"], "heights_over_the_clean_slab's_highest_atom_but_H_ang": [2.01, 1.89, 1.92, 1.89, 1.92, 2.0], "largest_move_of_a_slab_atom_but_H_ang": 0.2, "bader_charge_e": 0.32, "atoms'_Hirshfeld_moments_muB": [0.7, 0.3, 0.5, 0.3, 0.5, 0.7], "moment_of_the_cell_muB": 3.6, "work_function_eV": 3.69, "binding_within_the_cluster_lifted_off_and_frozen_eV": 18.61, "binding_of_that_frozen_cluster_to_the_slab_eV": 21.45, "distance_to_its_periodic_image_ang": 5.1, "atoms_from_its_middle_ang": ["Ta 1.64 -2.44 0.07", "Ta 0.86 1.00 -0.05", "Ta 3.31 -0.44 -0.02", "Ta -0.86 -1.01 -0.05", "Ta -3.30 0.44 -0.02", "Ta -1.64 2.44 0.06"], "nearest_slab_atoms_ang": ["N -3.59 0.42 -2.04", "N 3.59 -0.42 -2.04", "N -0.93 -1.37 -2.10", "N 0.93 1.37 -2.10", "N -1.77 3.10 -1.94", "N 1.77 -3.11 -1.93", "Zr 1.33 -0.87 -2.14", "Zr -1.33 0.87 -2.13", "Zr 3.19 1.89 -1.97", "Zr -3.19 -1.89 -1.97", "Zr -4.08 2.73 -1.93", "Zr 4.08 -2.73 -1.93", "Zr 0.49 3.66 -1.94", "Zr -0.49 -3.66 -1.94", "Zr 5.83 0.00 -1.89"]}, "heaped": {"shape": "three-dimensional", "raised_atoms": 2, "distances_between_neighbours_ang": [2.54, 2.54, 2.61, 2.64, 2.65, 2.65, 2.77, 2.77, 2.82, 2.82, 3.26], "each_atom's_nearest_in_the_slab_ang": ["N 2.11", "N 2.11", "N 2.09", "N 2.09", "Zr 4.09", "Zr 3.20"], "heights_over_the_clean_slab's_highest_atom_but_H_ang": [1.97, 1.97, 2.0, 2.0, 3.94, 3.28], "largest_move_of_a_slab_atom_but_H_ang": 0.28, "bader_charge_e": 0.01, "atoms'_Hirshfeld_moments_muB": [0.5, 0.5, -0.2, -0.3, 0.0, 0.9], "moment_of_the_cell_muB": 1.4, "work_function_eV": 3.41, "binding_within_the_cluster_lifted_off_and_frozen_eV": 25.14, "binding_of_that_frozen_cluster_to_the_slab_eV": 13.88, "distance_to_its_periodic_image_ang": 7.7, "atoms_from_its_middle_ang": ["Ta -0.22 -1.81 -0.55", "Ta 1.58 0.91 -0.55", "Ta -0.78 2.11 -0.53", "Ta -2.24 -0.09 -0.53", "Ta -0.22 0.14 1.41", "Ta 1.89 -1.25 0.75"], "nearest_slab_atoms_ang": ["N -0.90 2.55 -2.57", "N -2.70 -0.15 -2.57", "N 1.84 0.73 -2.64", "N 0.03 -1.98 -2.64", "Zr -0.41 0.27 -2.67", "Zr 1.41 3.11 -2.58", "Zr -2.33 -2.50 -2.58", "Zr 2.31 -1.54 -2.40", "Zr -3.23 2.15 -2.56", "Zr 0.47 -4.22 -2.56", "Zr 4.08 1.22 -2.56"]}}, "lone_adatom": {"binding_against_the_free_atom_eV": {"r²SCAN+rVV10": 4.81, "RPBE": 3.98, "PBEsol": 5.29}, "in_r²SCAN+rVV10": {"each_atom's_nearest_in_the_slab_ang": ["N 1.95"], "heights_over_the_clean_slab's_highest_atom_but_H_ang": [1.81], "largest_move_of_a_slab_atom_but_H_ang": 0.13, "bader_charge_e": -0.22, "atoms'_Hirshfeld_moments_muB": [0.0], "moment_of_the_cell_muB": 0.0, "work_function_eV": 2.49}}, "free_atom's_unpaired_electrons": {"r²SCAN+rVV10": 3.0, "RPBE": 3.0, "PBEsol": 3.0}, "bulk_metal_cohesive_energy_eV": {"r²SCAN+rVV10": 8.3, "RPBE": 7.48, "PBEsol": 8.93}, "clean_slab_in_r²SCAN+rVV10": {"work_function_eV": 2.29}, "other_runs": "Those of the lone adatom, the clean slab and the other references are in this pair's record of two atoms, and each smaller cluster's in its own.", "notes_on_the_results": {"doubts": ["With 6 Ta a learned potential gave a lower structure that came too near its periodic image, such as an endless chain, so a larger cell may hold a lower and longer shape.", "The program questioned the state or energy of the flat cluster of 5 in r²SCAN+rVV10 (unconfirmed_state), the flat cluster of 5 in RPBE (unconfirmed_state), the heaped cluster of 5 in r²SCAN+rVV10 (density_in_vacuum), the heaped cluster of 5 in RPBE (density_in_vacuum), the heaped cluster in r²SCAN+rVV10 (density_in_vacuum) and the heaped cluster in RPBE (density_in_vacuum)."]}, "run_times": ["relaxations with a learned potential, and not DFT, 5 runs (110 atoms): 1 to 17 s each on one shared H100.", "search for a cluster's structures on the learned potential PET-MAD-S v1.6.0 (110 atoms): 1,106 s on 8 vCPUs (AMD EPYC).", "search for a cluster's structures on the learned potential PET-OMat-S v1.0.0 (110 atoms): 666 s on 8 vCPUs (AMD EPYC).", "r²SCAN+rVV10 points of a first look at a cluster, in the DFT code, 10 runs (110 atoms): 138 to 624 s each on 8 vCPUs (AMD EPYC, AMD EPYC 9755, Intel Xeon).", "r²SCAN+rVV10 points of a first look at a cluster (first steps chosen on PET-OMat-S v1.0.0, corrected to them), in the DFT code, 4 runs (110 atoms): 147 to 302 s each on 8 vCPUs (AMD EPYC, AMD EPYC 9755, Intel Xeon).", "r²SCAN+rVV10 points of a first look at a cluster (first steps chosen on PET-MAD-S v1.6.0, corrected to them), in the DFT code, 6 runs (110 atoms): 149 to 722 s each on 8 vCPUs (AMD EPYC, AMD EPYC 9755, Intel Xeon).", "r²SCAN+rVV10 points that relax a cluster (first steps chosen on PET-MAD-S v1.6.0, corrected to them), in the DFT code (110 atoms): 453 s on 8 vCPUs (AMD EPYC 9755).", "r²SCAN+rVV10 points that relax a cluster, in the DFT code, 2 runs (110 atoms): 416 to 806 s each on 8 vCPUs (AMD EPYC 9755).", "r²SCAN+rVV10 points that relax a cluster (first steps chosen on PET-OMat-S v1.0.0, corrected to them), in the DFT code (110 atoms): 396 s on 8 vCPUs (AMD EPYC 9755).", "r²SCAN+rVV10 points that relax a cluster, with the search for lower states (first steps chosen on PET-MAD-S v1.6.0, corrected to them), in the DFT code (110 atoms): 10,043 s on 32 vCPUs (AMD EPYC).", "r²SCAN+rVV10 points that relax a cluster, with the search for lower states (first steps chosen on PET-OMat-S v1.0.0, corrected to them), in the DFT code (110 atoms): 7,162 s on 32 vCPUs (AMD EPYC).", "RPBE points that relax a cluster, with the search for lower states (first steps chosen on PET-MAD-S v1.6.0, corrected to them), in the DFT code (110 atoms): 2,157 s on 32 vCPUs (AMD EPYC).", "PBEsol points that relax a cluster, with the search for lower states (first steps chosen on PET-MAD-S v1.6.0, corrected to them), in the DFT code (110 atoms): 1,277 s on 32 vCPUs (AMD EPYC).", "r²SCAN+rVV10 single points of a cluster lifted off its slab, with the search for lower states, in the DFT code, 2 runs (6 atoms): 1,538 to 2,135 s each on 8 vCPUs (AMD EPYC, Intel Xeon).", "RPBE points that relax a cluster, with the search for lower states (first steps chosen on PET-OMat-S v1.0.0, corrected to them), in the DFT code (110 atoms): 846 s on 32 vCPUs (AMD EPYC).", "PBEsol points that relax a cluster, with the search for lower states (first steps chosen on PET-OMat-S v1.0.0, corrected to them), in the DFT code (110 atoms): 917 s on 32 vCPUs (AMD EPYC)."]}